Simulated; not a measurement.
{"title": "Diffusion of Pt through Pd₂Si, as an interstitial", "series": ["Guests in Pd₂Si, between the sites", "Pt in silicides, between the sites"], "method": "Plane-wave PAW DFT in our DFT code, in a neutral periodic cell of the ideal crystal, of fixed size, at 0 K, with no zero-point energy or spin–orbit coupling. The learned potential PET-OMat-S 1.0 proposed starting structures, and gives none of the values. r²SCAN relaxed them with quicker settings: a 2×2×2 k-mesh, a smearing of 0.2 eV, coarser grids, larger cores for a host's late metals, and plane waves that fade out around 390 eV. r²SCAN's energies are single points at those structures, on a 6×6×5 mesh (interpolated from a coarser one) with that cutoff at 570 eV and a search for lower electronic and magnetic states, and are extrapolated from a smearing of 0.1 eV to none. PBEsol, RPBE and optB86b-vdW gave single points on the coarse mesh, with spin only where r²SCAN has moments and with those structures stretched to each one's own lattice, and take r²SCAN's correction for the mesh.", "search": "The potential found 20 forms and tried 92 paths between them. r²SCAN then made 20 relaxations, screened the saddles that could matter by single points, and made 14 climbing-image elastic bands, from bent starts. No saddle's vibrations were calculated. The search lets the guest push out a host atom that stays near, but adds no other defect to the ideal crystal. This is diffusion through the perfect lattice, while in a real film grain boundaries are often much faster.", "definitions": "The migration barrier is the highest saddle of the lowest path found on which the guest can travel without end, over the defect's lowest form. The highest saddle over the guest's own element is the solution energy plus the barrier. The guest comes from face-centred cubic Pt. A relaxation volume is by how much the defect would swell the crystal at a fixed shape (which the bulk modulus also assumes), and directions are on the conventional cell's three axes.", "known_errors": "Interstitials' barriers in compounds haven't been checked against measurements. In tests, a final mesh 1.6 times as dense moved 9 barriers by 0.01 eV on average (0.4% of their size, and 0.03 eV at most), and 21 vacancies' formation energies by 0.03 eV on average (1.4% of their size, and 0.13 eV at most). Cells of twice the size moved 14 barriers by 0.09 eV on average (3.0% of their size, and 0.39 eV at most), and 12 vacancies' formation energies by 0.07 eV on average (2.3% of their size, and 0.29 eV at most). VASP in our DFT code's place moved 7 barriers by 0.01 eV on average (0.3% of their size, and 0.02 eV at most), and 4 vacancies' formation energies by 0.01 eV on average (0.3% of their size, and 0.02 eV at most). The search can miss a lower path or form. Of 53 routes that a test searched again, twice as hard and with other potentials, 4 ended with a saddle or a resting form over 0.1 eV lower, and 2 with one that much higher, by up to 23% of the barrier. ", "doubts": ["Some of these results are doubtful; see the notes after them."], "host": {"name": "Pd₂Si", "structure": "Fe₂P type", "space_group": "P-62m (189)", "r²SCAN lattice constants, Å": [6.468, 6.468, 3.505], "r²SCAN bulk modulus, GPa": 194, "supercell": "108 sites, at least 11.2 Å from their images", "formation energy, eV per atom": {"r²SCAN": -0.69, "PBEsol": -0.76, "RPBE": -0.66, "optB86b-vdW": -0.67}, "r²SCAN mean Bader charges, e": {"Pd": -0.38, "Si": 0.77}, "r²SCAN chemical potentials, in eV from the pure elements'": {"Pd-rich": {"Pd": 0.0, "Si": -2.08}, "Si-rich": {"Pd": -1.04, "Si": 0.0}}}, "values": {"migration barrier, eV": {"r²SCAN": 1.65, "PBEsol": 1.77, "RPBE": 1.45, "optB86b-vdW": 1.6}, "solution energy, eV": {"r²SCAN": 0.1, "PBEsol": 0.46, "RPBE": 0.11, "optB86b-vdW": 0.33}, "highest saddle over the guest's own element, eV": {"r²SCAN": 1.75, "PBEsol": 2.23, "RPBE": 1.56, "optB86b-vdW": 1.93}, "directions": "That barrier is for travel in all three dimensions.", "with the guest never resting on a host atom's site": {"lowest such form over the lowest of all, eV": {"r²SCAN": 0.09, "PBEsol": 0.07, "RPBE": 0.07, "optB86b-vdW": 0.06}, "migration barrier from that form, eV": {"r²SCAN": 2.27, "PBEsol": 2.53, "RPBE": 2.06, "optB86b-vdW": 2.34}}, "agreement": "r²SCAN, PBEsol, RPBE and optB86b-vdW put the migration barrier from 1.45 to 1.77 eV, a spread of 19% of r²SCAN's value."}, "rates": {"about": "Each is log₁₀ of a rate in s⁻¹, as ν exp(−E/kT) with that functional's energy. ν is 1.8 THz, the frequency in a sine-shaped well of the limiting hop's r²SCAN height, length and mass. That leaves out the entropy and the number of equivalent hops, which can add two or more decades, and an error of 0.1 eV is 0.75 decades at 400 °C.", "one interstitial's passages over the highest saddle": {"100 °C": {"r²SCAN": -10.0, "PBEsol": -11.7, "RPBE": -7.3, "optB86b-vdW": -9.3}, "400 °C": {"r²SCAN": -0.1, "PBEsol": -1.0, "RPBE": 1.4, "optB86b-vdW": 0.3}, "800 °C": {"r²SCAN": 4.5, "PBEsol": 3.9, "RPBE": 5.5, "optB86b-vdW": 4.8}}}, "the lowest form, in r²SCAN": {"form": "The guest is on a site of Pd, 0.12 Å from its centre. An atom of Pd (4.5 Å from the guest) lies off the sites, 2.39 Å from an atom of Si.", "guest's nearest atoms' distances, Å": {"Si": [2.36, 2.4, 2.45, 2.47], "Pd": [2.73, 2.81, 2.82, 2.84, 2.84, 2.89, 2.94, 2.99]}, "guest's Bader charge, e": -1.18, "guest's Bader volume, Å³": 18.4, "guest's moment, μB": 0.0, "relaxation volume, Å³": 19.0, "atoms around the guest (x y z from it, Å)": "Si -0.80 2.21 -0.02; Si -0.86 -1.52 1.66; Si -0.70 -1.45 -1.85; Si 2.44 0.39 0.04; Pd 1.79 -0.84 -1.88; Pd 1.73 -1.40 1.72; Pd 1.24 1.84 1.73; Pd -1.98 0.79 -1.88; Pd -2.17 0.64 1.72; Pd 1.02 1.94 -1.89; Pd -2.51 -1.52 -0.17; Pd 0.13 -2.99 -0.08; Pd 0.02 -0.02 3.44"}, "the highest saddle, in r²SCAN": {"on a hop in which": "an atom of Pd moves 2.46 Å, the guest moves 2.45 Å, an atom of Pd moves 1.86 Å and an atom of Pd moves 1.82 Å", "guest's nearest atoms' distances, Å": {"Si": [2.36, 2.38], "Pd": [2.67, 2.75, 2.76, 2.77, 2.79, 2.81, 2.82]}, "guest's Bader charge, e": -0.86, "guest's Bader volume, Å³": 19.2, "guest's moment, μB": 0.0, "relaxation volume, Å³": 28.3, "atoms around the guest (x y z from it, Å)": "Si -0.24 0.75 -2.23; Si -0.25 0.78 2.23; Pd 1.43 -2.09 -0.83; Pd -1.85 -0.97 1.79; Pd 2.09 0.28 1.78; Pd -1.84 -0.99 -1.82; Pd 2.10 0.36 -1.80; Pd -2.54 1.21 0.04; Pd 1.28 2.51 0.06; Si 3.24 -0.95 0.05; Si -0.26 -2.90 1.73"}, "path": {"about": "Energies here are r²SCAN's with the quicker settings, over form A, which is the lowest with the final ones. These hops can be repeated without end, and each round advances the guest by 3.23 Å along [1 0 0] on average.", "forms": {"A": {"energy, eV": 0.0, "form": "The guest is on a site of Pd, 0.12 Å from its centre. An atom of Pd (4.5 Å from the guest) lies off the sites, 2.39 Å from an atom of Si."}, "B": {"energy, eV": 0.01, "form": "The guest is on a site of Pd, 0.07 Å from its centre. An atom of Pd (2.9 Å from the guest) lies off the sites, 2.39 Å from an atom of Si."}, "C": {"energy, eV": 0.1, "form": "The guest lies off the sites, 0.74 Å from the nearest. Empty or shared site: Pd (0.7 Å from the guest). An atom of Pd (2.6 Å from the guest) lies off the sites, 2.4 Å from an atom of Si."}, "D": {"energy, eV": 0.21, "form": "The guest lies off the sites, 1.75 Å from the nearest."}}, "hops": [{"from": "B", "to": "A", "in which": "an atom of Pd moves 1.34 Å and an atom of Pd moves 1.33 Å", "top, eV": 0.17}, {"from": "A", "to": "C", "in which": "an atom of Pd moves 2.46 Å, the guest moves 2.45 Å, an atom of Pd moves 1.86 Å and an atom of Pd moves 1.82 Å", "top, eV": 1.74}, {"from": "C", "to": "D", "in which": "the guest moves 1.3 Å and an atom of Pd moves 1.29 Å", "top, eV": 0.34}, {"from": "D", "to": "C", "in which": "the guest moves 1.3 Å and an atom of Pd moves 1.29 Å", "top, eV": 0.34}, {"from": "C", "to": "A", "in which": "an atom of Pd moves 2.46 Å, the guest moves 2.45 Å, an atom of Pd moves 1.86 Å and an atom of Pd moves 1.82 Å", "top, eV": 1.74}, {"from": "A", "to": "B", "in which": "an atom of Pd moves 1.34 Å and an atom of Pd moves 1.33 Å", "top, eV": 0.17}, {"from": "B", "to": "B", "in which": "an atom of Pd moves 1.33 Å and an atom of Pd moves 1.33 Å", "top, eV": 0.2}]}, "notes_on_the_results": {"doubts": ["With the highest saddle the whole cell distorts (its far half by 0.24 Å), so that energy may depend much on the cell's size."]}, "run_times": ["r²SCAN relaxation of the perfect supercell, in our DFT code (108 atoms): 83 s on 16 vCPUs (AMD EPYC).", "r²SCAN single points at the full cutoff, on the fine mesh with a search for lower electronic states, and on the coarse mesh, in our DFT code, 7 runs (108 to 109 atoms): 35 to 44 s each on one H100.", "single points in PBEsol, RPBE, optB86b-vdW, in our DFT code, 2 runs (108 to 109 atoms): 13 to 52 s each on one H100.", "relaxations of a reference crystal or molecule in each functional, in our DFT code, 8 runs (1 to 9 atoms): 6 to 138 s each on 8 vCPUs (AMD EPYC, Intel Xeon 6975P-C).", "a search for forms and paths with the learned potential PET-OMat-S 1.0, which only proposes structures, 2 runs (109 atoms): 1,061 to 1,707 s each on 8 vCPUs (AMD EPYC).", "a stretch of the search for the lowest path, which is many r²SCAN relaxations and elastic bands, in our DFT code (109 atoms): 453 s on one H100."]}